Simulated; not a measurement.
{"series": "The ideal strength of diamond-cubic crystals in compression along [1 0 0]", "what_changes": "the crystal", "about": "These values are gathered from the members' own records, and the series may have further members that aren't given here. A pair of members is compared in the methods that have both. The methods disagree on it if two put it in opposite orders, each by more than any stated margin, and it's otherwise too close to tell if one is within that margin. Signs are counted likewise. A percentage is null where the mean size is within the margin. Agreement between methods doesn't show that they're right.", "quantities": [{"quantity": "the peak stress, in GPa", "methods_and_checks": ["The ideal strength is the first peak of the true stress against the engineering strain, along a path that keeps the cell's periodicity and the symmetry that the load leaves. It is an upper bound for a crystal with no defects, and real ones usually fail far below it. Each functional followed its own path in VASP 6.6.1 (a patched build), but any value of HSE06's is an estimate from a single point. Values of this sort haven't been checked against measurements."], "members": [{"member": "diamond-cubic C", "note": "In r²SCAN there is no peak. The stress hadn't clearly fallen at a strain of 30.0%, where the path was ended. Its highest was 232.2 GPa. In RPBE there is no peak. The stress hadn't clearly fallen at a strain of 30.0%, where the path was ended. Its highest was 207.2 GPa.", "PBEsol": 208.3}, {"member": "diamond-cubic Si", "note": "HSE06's estimate is rough, since on its coarser k-mesh the same estimate of r²SCAN's own stress is 10% off.", "r2SCAN": 13.5, "PBEsol": 9.8, "RPBE": 11.4, "HSE06": 13.7}, {"member": "diamond-cubic Ge", "note": "HSE06's estimate is rough, since on its coarser k-mesh the same estimate of r²SCAN's own stress is 15% off.", "r2SCAN": 10.0, "PBEsol": 7.49, "RPBE": 7.9, "HSE06": 11.6}], "agreement": {"margin": 0.2, "all methods": {"on_each_member's_sign": {"agree": 2, "disagree": 0}, "on_each_pair's_order": {"agree": 1, "disagree": 0}}, "r2SCAN against PBEsol": {"on_each_member's_sign": {"agree": 2, "disagree": 0}, "on_each_pair's_order": {"agree": 1, "disagree": 0}, "mean_difference": 3.1, "mean_absolute_difference_as_percent_of_the_mean_size": 35.9, "mean_absolute_difference_in_changes_between_members_as_percent_of_their_mean_size": 51.5}, "RPBE against PBEsol": {"on_each_member's_sign": {"agree": 2, "disagree": 0}, "on_each_pair's_order": {"agree": 1, "disagree": 0}, "mean_difference": 1.0, "mean_absolute_difference_as_percent_of_the_mean_size": 11.6, "mean_absolute_difference_in_changes_between_members_as_percent_of_their_mean_size": 51.5}, "HSE06 against PBEsol": {"on_each_member's_sign": {"agree": 2, "disagree": 0}, "on_each_pair's_order": {"agree": 1, "disagree": 0}, "mean_difference": 4.0, "mean_absolute_difference_as_percent_of_the_mean_size": 46.3, "mean_absolute_difference_in_changes_between_members_as_percent_of_their_mean_size": 9.1}}}, {"quantity": "the strain at the peak, in per cent", "methods_and_checks": ["The ideal strength is the first peak of the true stress against the engineering strain, along a path that keeps the cell's periodicity and the symmetry that the load leaves. It is an upper bound for a crystal with no defects, and real ones usually fail far below it. Each functional followed its own path in VASP 6.6.1 (a patched build), but any value of HSE06's is an estimate from a single point. Values of this sort haven't been checked against measurements."], "members": [{"member": "diamond-cubic C", "note": "In r²SCAN there is no peak. The stress hadn't clearly fallen at a strain of 30.0%, where the path was ended. Its highest was 232.2 GPa. In RPBE there is no peak. The stress hadn't clearly fallen at a strain of 30.0%, where the path was ended. Its highest was 207.2 GPa.", "PBEsol": 28.0}, {"member": "diamond-cubic Si", "note": "HSE06's estimate is rough, since on its coarser k-mesh the same estimate of r²SCAN's own stress is 10% off.", "r2SCAN": 22.0, "PBEsol": 16.0, "RPBE": 18.0}, {"member": "diamond-cubic Ge", "note": "HSE06's estimate is rough, since on its coarser k-mesh the same estimate of r²SCAN's own stress is 15% off.", "r2SCAN": 18.0, "PBEsol": 16.0, "RPBE": 16.0}], "agreement": {"margin": 2.0, "all methods": {"on_each_member's_sign": {"agree": 2, "disagree": 0}, "on_each_pair's_order": {"agree": 0, "disagree": 0, "too_close_to_tell": 1}}, "r2SCAN against PBEsol": {"on_each_member's_sign": {"agree": 2, "disagree": 0}, "on_each_pair's_order": {"agree": 0, "disagree": 0, "too_close_to_tell": 1}, "mean_difference": 4.0, "mean_absolute_difference_as_percent_of_the_mean_size": 25.0, "mean_absolute_difference_in_changes_between_members_as_percent_of_their_mean_size": null}, "RPBE against PBEsol": {"on_each_member's_sign": {"agree": 2, "disagree": 0}, "on_each_pair's_order": {"agree": 0, "disagree": 0, "too_close_to_tell": 1}, "mean_difference": 1.0, "mean_absolute_difference_as_percent_of_the_mean_size": 6.2, "mean_absolute_difference_in_changes_between_members_as_percent_of_their_mean_size": null}}}]}